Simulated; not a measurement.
{"formula": "InHf5S8", "space_group": "C2/m", "property": "Bader charges", "method": {"name": "r²SCAN, with Bader's analysis of the density", "program": "our DFT code", "known_error": "In our tests on over 100 crystals, our DFT code's and VASP's mean charges of an element differed by 0.01 e in the median, and by about 0.3 e at most, in perchlorates, where our DFT code's match a calculation with all the electrons."}, "notes": ["Sites are numbered by element in the order of the structure's list, and are given only where an element's atoms differ by 0.05 e or more.", "A Bader charge is not an oxidation state: in a salt it's usually smaller, and in an alloy it also counts how the atoms share the space.", "Our own script averages the atoms' charges, and gives any maximum of the density on a bond between two like atoms of a non-metal or metalloid to those atoms.", "Electrons between the atoms, as in an electride, count as an atom's unless the density has a maximum there.", "The values leave out spin–orbit coupling."], "values": {"mean_charges_e": {"In": 0.66, "Hf": 1.96, "S": -1.31}, "charges_of_unlike_sites_e": {"Hf1": 2.06, "Hf2": 1.91, "Hf3": 1.95, "S1": -1.3, "S2": -1.45, "S3": -1.25, "S4": -1.23}, "mean_basin_volumes_Å3": {"In": 31.5, "Hf": 12.8, "S": 25.5}}, "structure": {"cell": {"a": 18.459, "b": 3.556, "c": 9.414, "beta": 104.28}, "sites": [["In", "2a", 0, 0, 0], ["Hf", "2d", 0, 0.5, 0.5], ["Hf", "4i", 0.1679, 0, 0.4931], ["Hf", "4i", 0.2063, 0, 0.8493], ["S", "4i", 0.0766, 0, 0.6638], ["S", "4i", 0.2581, 0, 0.3256], ["S", "4i", 0.3391, 0, 0.0024], ["S", "4i", 0.4105, 0, 0.6677]], "relaxed_in": "r²SCAN", "starting_structure": "a guess, made by putting other elements into another crystal's structure, and relaxing or resizing it with learned potentials"}, "ground_state": {"method": "r²SCAN", "program": "our DFT code", "energy_above_hull_meV_per_atom": 67, "magnetic_order": "none"}, "run_times": {"this_property": ["Our DFT code, r²SCAN single point with Bader charges (14 atoms, 360 k-points): 38 s on 16 vCPUs (Intel Xeon)."]}}